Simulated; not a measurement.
{"material": "P-3m1 SnS₂(0001) on Pmc2₁ AlInN₂(010) [wurtzite (10-10)]", "family": "junctions of semiconductors and insulators", "design": {"substrate": "AlInN2", "film": "SnS2", "fit": 1}, "method": "One abrupt interface between two stoichiometric slabs in vacuum, at 0 K, with the film strained to the substrate. Indices are on the axes of each space group's standard setting. Each crystal was relaxed beforehand in r²SCAN+rVV10 in VASP. The learned potential PET-MAD ranked its faces and endings, and with D3 chose the arrangement, and but for magnetic metals and some other magnets set the film's thinning and inner displacements and each slab's far face, which DFT holds as they are. r²SCAN+rVV10 in our DFT code (PAW, 480 eV, dipole correction) relaxed up to 6 Å on each side of the interface, and the same atoms of each slab alone, for up to three pairs of endings. The values are those of the pair with the highest work of separation less the cost of its two cuts, which is the potential's less what the bare slabs gain in DFT. Band edges are those of the unstrained bulk crystals in HSE06, plus any spin–orbit shift from r²SCAN in VASP, lined up by the atoms' potentials in each slab's middle, and followed to the interface along any field there.", "check_against_measurements": {"summary": "The valence offsets were compared with published measurements on 103 pairs, whatever face was measured, and the conduction offsets on 40, many of them derived from measured gaps. They were 0.91 and 0.93 eV off (root mean square). Half of the valence offsets were within 0.38 eV, but 19 missed by over 1 eV, and the worst by 3.9 eV. Sorted afterwards, those with a face that is said to be made neutral by a partly filled plane, or with a warning of a field, did no better than predicting no change, and those with a gap of over 6 eV were about 1.2 eV off. The work and the dipole are unchecked. About a fifth of the library was added after this comparison: most of its magnets, ordered alloys and semimetals, every crystal of over 24 atoms, and those with Pr, Nd or a noble gas.", "properties": {"valence offset": {"bar": "missed, with a mean error in a change of 0.92 eV, against a bar of 0.35 and 1.76 for predicting no change", "least_change_taken_as_resolved": "0.95 eV"}, "conduction offset": {"bar": "missed, with a mean error in a change of 0.70 eV, against a bar of 0.35 and 1.42 for predicting no change", "least_change_taken_as_resolved": "0.95 eV"}}}, "warnings": ["AlInN₂ is a small ordered cell, which stands for a crystal whose mixed atoms are usually disordered. Its gap and band edges may differ from a random one's by a few tenths of an eV.", "Nothing tests whether the two crystals would react, or whether this interface could be grown. Other faces, endings or oxygen contents can give very different values."], "caution": "Some of these results are doubtful; see the notes after them.", "substrate": {"formula": "AlInN2", "space_group": "Pmc2_1", "lattice_lengths_A": [3.288, 5.762, 5.368], "face": "(010)", "cells_in_the_ending": 1, "outer_planes_before_relaxing": "InN, AlN at 1.0 Å, AlN at 2.7 Å", "hse06_gap_eV": 2.51, "r2scan_rvv10_gap_without_spin_orbit_coupling_eV": 1.75, "spin_orbit_coupling_included": true, "bare_ionisation_energy_eV": 6.04, "bare_electron_affinity_eV": 3.52}, "film": {"formula": "SnS2", "space_group": "P-3m1", "lattice_lengths_A": [3.664, 3.664, 5.928], "face": "(0001)", "cells_in_the_ending": 1, "outer_planes_before_relaxing": "S, Sn at 1.5 Å, S at 2.9 Å", "note": "The lattice lengths are the unstrained crystal's, and the bare levels the strained film's.", "hse06_gap_eV": 2.28, "r2scan_rvv10_gap_without_spin_orbit_coupling_eV": 1.69, "spin_orbit_coupling_included": true, "bare_ionisation_energy_eV": 7.32, "bare_electron_affinity_eV": 5.04}, "fit": "3 cells of SnS₂(0001) on 2 of AlInN₂(010), with [01-10] along [10-1], in 35.3 Å² and 100 atoms; the film is strained by +3.6% and −2.3% in the plane and −0.3% along its normal", "values": {"valence_offset_eV": -0.98, "conduction_offset_eV": -1.21, "work_of_separation_J_per_m2": 0.55, "shortest_distance_across_A": 3.0, "interface_dipole_eV": 0.31, "alignment": "staggered (type II), with the lower conduction edge in SnS₂ and the higher valence edge in AlInN₂"}, "standard_errors": {}, "definitions": {"valence_offset_eV": "The film's valence edge less the substrate's.", "conduction_offset_eV": "The film's conduction edge less the substrate's.", "work_of_separation_J_per_m2": "The energy to part the interface into two relaxed slabs, with the film still strained.", "shortest_distance_across_A": "The shortest distance between an atom of the substrate and one of the film.", "interface_dipole_eV": "How far joining raises the film's levels against the substrate's, from where a common vacuum level puts them."}, "search": ["the learned potential PET-MAD, with D3's dispersion, relaxed 32 placings, and has a work of separation of 0.59 J/m² for this one", "AlInN₂ ends, before relaxing and in one cell of its face, in InN, AlN at 1.0 Å, AlN at 2.7 Å", "SnS₂ ends, before relaxing and in one cell of its face, in S, Sn at 1.5 Å, S at 2.9 Å", "AlInN₂'s indices are on its ordered cell's axes, and its (010) is the (10-10) face of its parent wurtzite"], "other_endings": [], "bonding": "shortest distance across 3.00 Å (S–In, the film's atom first); contacts within 1.17 times their covalent radii and 0.7 Å of both atoms' shortest: none", "structure": {"cell_A": [[3.288, 5.368, 0.0], [-3.288, 5.368, 0.0], [0.0, 0.0, 57.6]], "symbols": "In N Al N N Al N In In N Al N N Al N In In N Al N N Al N In In N Al N N Al N In In N Al N N Al N In In N Al N N Al N In In N Al N N Al N In In N Al N N Al N In S Sn S S Sn S S Sn S S Sn S S Sn S S Sn S S Sn S S Sn S S Sn S S Sn S S Sn S S Sn S", "substrate_atoms": 64, "positions_from_the_learned_potential_A": [[-0.0, 5.17, 6.97], [-0.0, 3.13, 6.81], [-1.64, 8.03, 7.59], [-1.65, 6.15, 7.83], [1.64, 3.48, 9.35], [1.64, 5.35, 9.57], [-0.0, 0.51, 10.39], [-0.0, 2.69, 10.45], [-0.0, 5.36, 12.48], [0.0, 3.18, 12.56], [-1.64, 8.04, 13.42], [-1.64, 6.16, 13.58], [1.64, 3.48, 15.12], [1.64, 5.36, 15.27], [0.0, 0.5, 16.14], [-0.0, 2.68, 16.22], [-0.0, 5.36, 18.24], [0.0, 3.18, 18.32], [-1.64, 8.04, 19.19], [-1.64, 6.16, 19.34], [1.64, 3.48, 20.88], [1.64, 5.36, 21.03], [0.0, 0.5, 21.9], [-0.0, 2.68, 21.98], [0.0, 5.38, 24.0], [0.01, 3.2, 24.07], [-1.64, 8.04, 24.93], [-1.64, 6.17, 25.06], [1.66, 3.49, 26.66], [1.65, 5.38, 26.84], [0.0, 0.52, 27.57], [-0.01, 2.58, 27.6], [-0.0, 10.54, 6.97], [-0.0, 8.5, 6.81], [1.64, 8.03, 7.59], [1.64, 6.15, 7.83], [-1.65, 3.48, 9.35], [-1.64, 5.35, 9.57], [-0.0, 5.88, 10.39], [-0.0, 8.06, 10.45], [0.0, 10.73, 12.48], [-0.0, 8.55, 12.56], [1.64, 8.04, 13.42], [1.64, 6.16, 13.58], [-1.64, 3.48, 15.12], [-1.64, 5.36, 15.27], [0.0, 5.87, 16.14], [-0.0, 8.05, 16.22], [0.0, 10.73, 18.24], [-0.0, 8.55, 18.32], [1.64, 8.04, 19.19], [1.64, 6.16, 19.34], [-1.64, 3.48, 20.88], [-1.64, 5.36, 21.03], [0.0, 5.87, 21.9], [-0.0, 8.05, 21.98], [0.0, 0.01, 24.0], [0.0, 8.57, 24.07], [1.65, 8.04, 24.91], [1.65, 6.17, 25.07], [-1.64, 3.5, 26.61], [-1.64, 5.39, 26.83], [0.01, 5.9, 27.57], [0.03, 7.96, 27.62], [-0.49, 8.53, 50.79], [-2.69, 4.95, 49.34], [-1.6, 3.16, 47.88], [-0.47, 8.53, 44.89], [-2.67, 4.95, 43.44], [-1.58, 3.16, 41.98], [-0.47, 8.53, 38.98], [-2.67, 4.95, 37.52], [-1.58, 3.16, 36.07], [-0.39, 8.53, 33.15], [-2.69, 4.95, 31.61], [-1.61, 3.13, 30.11], [-0.49, 4.95, 50.79], [0.6, 6.74, 49.34], [1.69, 4.95, 47.88], [-0.47, 4.95, 44.89], [0.62, 6.74, 43.44], [1.71, 4.95, 41.98], [-0.47, 4.95, 38.98], [0.62, 6.74, 37.52], [1.71, 4.95, 36.07], [-0.52, 4.95, 33.09], [0.63, 6.72, 31.65], [1.7, 4.89, 30.19], [-0.49, 1.37, 50.79], [0.6, 3.16, 49.34], [-1.6, 6.74, 47.88], [-0.47, 1.37, 44.89], [0.62, 3.16, 43.44], [-1.58, 6.74, 41.98], [-0.47, 1.37, 38.98], [0.62, 3.16, 37.52], [-1.58, 6.74, 36.07], [-0.5, 1.36, 33.1], [0.71, 3.16, 31.8], [-1.57, 6.8, 30.22]], "relaxed_positions_A": [[-0.0, 5.17, 6.97], [-0.0, 3.13, 6.81], [-1.64, 8.03, 7.59], [-1.65, 6.15, 7.83], [1.64, 3.48, 9.35], [1.64, 5.35, 9.57], [-0.0, 0.51, 10.39], [-0.0, 2.69, 10.45], [0.0, 5.36, 12.48], [0.0, 3.18, 12.56], [-1.64, 8.04, 13.42], [-1.64, 6.16, 13.58], [1.64, 3.48, 15.12], [1.64, 5.36, 15.27], [0.0, 0.5, 16.14], [0.0, 2.68, 16.22], [0.0, 5.36, 18.24], [0.0, 3.18, 18.32], [-1.64, 8.04, 19.19], [-1.64, 6.16, 19.34], [1.64, 3.48, 20.88], [1.64, 5.36, 21.03], [0.0, 0.5, 21.9], [0.0, 2.68, 21.98], [0.0, 5.38, 24.01], [0.01, 3.19, 24.08], [-1.64, 8.04, 24.93], [-1.64, 6.17, 25.09], [1.65, 3.48, 26.67], [1.64, 5.36, 26.85], [-0.0, 0.5, 27.61], [-0.02, 2.57, 27.6], [-0.0, 10.54, 6.97], [-0.0, 8.5, 6.81], [1.64, 8.03, 7.59], [1.64, 6.15, 7.83], [-1.65, 3.48, 9.35], [-1.64, 5.35, 9.57], [-0.0, 5.88, 10.39], [-0.0, 8.06, 10.45], [0.0, 10.73, 12.48], [0.0, 8.55, 12.56], [1.64, 8.04, 13.42], [1.64, 6.16, 13.58], [-1.64, 3.48, 15.12], [-1.64, 5.36, 15.27], [0.0, 5.87, 16.14], [0.0, 8.05, 16.22], [0.0, 10.73, 18.24], [0.0, 8.55, 18.32], [1.64, 8.04, 19.19], [1.64, 6.16, 19.34], [-1.64, 3.48, 20.88], [-1.64, 5.36, 21.03], [0.0, 5.87, 21.9], [0.0, 8.05, 21.98], [0.0, 0.01, 24.01], [-0.0, 8.56, 24.08], [1.65, 8.04, 24.91], [1.65, 6.16, 25.1], [-1.64, 3.49, 26.62], [-1.64, 5.37, 26.84], [0.0, 5.87, 27.61], [0.02, 7.95, 27.61], [-0.51, 8.53, 50.84], [-2.7, 4.95, 49.38], [-1.61, 3.16, 47.92], [-0.49, 8.53, 44.93], [-2.69, 4.95, 43.48], [-1.59, 3.16, 42.02], [-0.49, 8.53, 39.02], [-2.69, 4.95, 37.57], [-1.59, 3.16, 36.11], [-0.39, 8.53, 33.12], [-2.7, 4.95, 31.57], [-1.59, 3.14, 30.09], [-0.51, 4.95, 50.84], [0.58, 6.74, 49.38], [1.67, 4.95, 47.92], [-0.49, 4.95, 44.93], [0.6, 6.74, 43.48], [1.69, 4.95, 42.02], [-0.49, 4.95, 39.02], [0.6, 6.74, 37.57], [1.69, 4.95, 36.11], [-0.53, 4.97, 33.06], [0.62, 6.72, 31.6], [1.71, 4.89, 30.15], [-0.51, 1.37, 50.84], [0.58, 3.16, 49.38], [-1.61, 6.74, 47.92], [-0.49, 1.37, 44.93], [0.6, 3.16, 43.48], [-1.59, 6.74, 42.02], [-0.49, 1.37, 39.02], [0.6, 3.16, 37.57], [-1.59, 6.74, 36.11], [-0.51, 1.35, 33.08], [0.71, 3.16, 31.77], [-1.56, 6.8, 30.18]], "largest_force_eV_per_A": 0.012}, "notes_on_the_results": {"known_limit": "Under AlInN₂(010), the ordered cell's planes have unlike shares of its two mixed elements, where a random alloy's are alike. So the bare levels and the values there belong to that ordering and ending, and needn't be the alloy's."}, "run_times": ["structure search with the learned potential PET-MAD and D3 (100 atoms): 124 s on 16 vCPUs (Intel Xeon).", "r²SCAN+rVV10 potentials and edges of a bulk crystal in our DFT code, 2 runs (3 to 8 atoms): 4 to 5 s each on 16 vCPUs (AMD EPYC).", "HSE06 band edges of a bulk crystal in our DFT code, 2 runs (3 to 8 atoms): 7 to 9 s each on 16 vCPUs (AMD EPYC, Intel Xeon).", "r²SCAN+rVV10 relaxation of a slab in our DFT code, 3 runs (36 to 100 atoms): 21 to 360 s each on 16 vCPUs (AMD EPYC).", "r²SCAN+rVV10 single point of a slab in our DFT code, 3 runs (36 to 100 atoms): 20 to 94 s each on 16 vCPUs (AMD EPYC)."]}